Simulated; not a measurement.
{"series": "Paramagnetic pairs with Al on a site of Zr in monoclinic ZrO₂, at the charge +1", "what_changes": "its partner (a small v is a vacancy)", "about": "These values are gathered from the members' own records, and the series may have further members that aren't given here. A pair of members is compared in the methods that have both. The methods disagree on it if two put it in opposite orders, each by more than any stated margin, and it's otherwise too close to tell if one is within that margin. Signs are counted likewise. A percentage is null where the mean size is within the margin. Agreement between methods doesn't show that they're right.", "quantities": [{"quantity": "the principal hyperfine coupling of ¹⁷O, for the shell and along the axis where it's largest in HSE06, in MHz", "methods_and_checks": ["These are calculated by DFT in VASP, in HSE06, a dielectric-dependent PBE0, r²SCAN and PBEsol, all at HSE06's static structure, with no spin–orbit coupling. Even in the hybrids, a small isotropic part can be off by tens of per cent or more for that reason, as each record's tests on radicals show. Each cell has one k-point. For the same spin density a coupling goes as 1/S. Against measured couplings, HSE06's median error in size was 7% for nuclei other than transition-metal guests' own, which passed our check, and 39% for those, which missed it: d³ and d⁵ ions were too small, and the d⁷ and d⁸ ions of Co, Ni and Cu too large."], "members": [{"member": "Cl_O, S = 1/2", "note": "on site 2 of O's 2 kinds (3 Zr at a mean 2.09 Å in the crystal); a small coupling of Zr is rough; never the lowest charge", "HSE06": -294.0, "DD-PBE0": -282.0, "r²SCAN": -307.0, "PBEsol": -189.0}, {"member": "F_O, S = 1/2", "note": "on site 2 of O's 2 kinds (3 Zr at a mean 2.09 Å in the crystal); a small coupling of Zr is rough; perhaps not the lowest state", "HSE06": -278.0, "DD-PBE0": -266.0, "r²SCAN": -289.0, "PBEsol": -191.0}, {"member": "H_i, S = 1/2", "note": "a small coupling of Zr is rough; perhaps not the lowest state", "HSE06": -288.0, "DD-PBE0": -277.0, "r²SCAN": -302.0, "PBEsol": -194.0}, {"member": "N_O, S = 1/2", "note": "on site 2 of O's 2 kinds (3 Zr at a mean 2.09 Å in the crystal); a small coupling of Zr is rough; never the lowest charge", "HSE06": -62.9, "DD-PBE0": -62.0, "r²SCAN": -72.3, "PBEsol": -56.3}, {"member": "Ta_Zr, S = 1/2", "note": "a small coupling of Zr is rough; perhaps not the lowest state", "HSE06": -308.0, "DD-PBE0": -300.0, "r²SCAN": -334.0, "PBEsol": -207.0}], "agreement": {"margin": 1.0, "all methods": {"on_each_member's_sign": {"agree": 5, "disagree": 0}, "on_each_pair's_order": {"agree": 8, "disagree": 2}}, "DD-PBE0 against HSE06": {"on_each_member's_sign": {"agree": 5, "disagree": 0}, "on_each_pair's_order": {"agree": 10, "disagree": 0}, "mean_difference": 8.78, "mean_absolute_difference_as_percent_of_the_mean_size": 3.6, "mean_absolute_difference_in_changes_between_members_as_percent_of_their_mean_size": 5.2}, "r²SCAN against HSE06": {"on_each_member's_sign": {"agree": 5, "disagree": 0}, "on_each_pair's_order": {"agree": 10, "disagree": 0}, "mean_difference": -14.7, "mean_absolute_difference_as_percent_of_the_mean_size": 6.0, "mean_absolute_difference_in_changes_between_members_as_percent_of_their_mean_size": 7.2}, "PBEsol against HSE06": {"on_each_member's_sign": {"agree": 5, "disagree": 0}, "on_each_pair's_order": {"agree": 8, "disagree": 2}, "mean_difference": 78.7, "mean_absolute_difference_as_percent_of_the_mean_size": 32.0, "mean_absolute_difference_in_changes_between_members_as_percent_of_their_mean_size": 41.6}}}, {"quantity": "the principal hyperfine coupling of ⁹¹Zr, for the shell and along the axis where it's largest in HSE06, in MHz", "methods_and_checks": ["These are calculated by DFT in VASP, in HSE06, a dielectric-dependent PBE0, r²SCAN and PBEsol, all at HSE06's static structure, with no spin–orbit coupling. Even in the hybrids, a small isotropic part can be off by tens of per cent or more for that reason, as each record's tests on radicals show. Each cell has one k-point. For the same spin density a coupling goes as 1/S. Against measured couplings, HSE06's median error in size was 7% for nuclei other than transition-metal guests' own, which passed our check, and 39% for those, which missed it: d³ and d⁵ ions were too small, and the d⁷ and d⁸ ions of Co, Ni and Cu too large."], "members": [{"member": "Cl_O, S = 1/2", "note": "on site 2 of O's 2 kinds (3 Zr at a mean 2.09 Å in the crystal); a small coupling of Zr is rough; never the lowest charge", "HSE06": 12.5, "DD-PBE0": 11.7, "r²SCAN": 11.4, "PBEsol": 8.76}, {"member": "F_O, S = 1/2", "note": "on site 2 of O's 2 kinds (3 Zr at a mean 2.09 Å in the crystal); a small coupling of Zr is rough; perhaps not the lowest state", "HSE06": 14.9, "DD-PBE0": 14.0, "r²SCAN": 13.3, "PBEsol": 11.6}, {"member": "H_i, S = 1/2", "note": "a small coupling of Zr is rough; perhaps not the lowest state", "HSE06": 14.1, "DD-PBE0": 13.1, "r²SCAN": 12.7, "PBEsol": 11.3}, {"member": "N_O, S = 1/2", "note": "on site 2 of O's 2 kinds (3 Zr at a mean 2.09 Å in the crystal); a small coupling of Zr is rough; never the lowest charge", "HSE06": -13.1, "DD-PBE0": -13.1, "r²SCAN": -12.6, "PBEsol": -14.3}, {"member": "Ta_Zr, S = 1/2", "note": "a small coupling of Zr is rough; perhaps not the lowest state", "HSE06": 10.1, "DD-PBE0": 10.2, "r²SCAN": 9.99, "PBEsol": 8.49}], "agreement": {"margin": 1.0, "all methods": {"on_each_member's_sign": {"agree": 5, "disagree": 0}, "on_each_pair's_order": {"agree": 8, "disagree": 0, "too_close_to_tell": 2}}, "DD-PBE0 against HSE06": {"on_each_member's_sign": {"agree": 5, "disagree": 0}, "on_each_pair's_order": {"agree": 9, "disagree": 0, "too_close_to_tell": 1}, "mean_difference": -0.52, "mean_absolute_difference_as_percent_of_the_mean_size": 4.3, "mean_absolute_difference_in_changes_between_members_as_percent_of_their_mean_size": 5.2}, "r²SCAN against HSE06": {"on_each_member's_sign": {"agree": 5, "disagree": 0}, "on_each_pair's_order": {"agree": 9, "disagree": 0, "too_close_to_tell": 1}, "mean_difference": -0.742, "mean_absolute_difference_as_percent_of_the_mean_size": 7.3, "mean_absolute_difference_in_changes_between_members_as_percent_of_their_mean_size": 9.2}, "PBEsol against HSE06": {"on_each_member's_sign": {"agree": 5, "disagree": 0}, "on_each_pair's_order": {"agree": 8, "disagree": 0, "too_close_to_tell": 2}, "mean_difference": -2.53, "mean_absolute_difference_as_percent_of_the_mean_size": 19.6, "mean_absolute_difference_in_changes_between_members_as_percent_of_their_mean_size": 11.3}}}]}